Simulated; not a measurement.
{"formula": "Cu4Hf7S16", "space_group": "R3m", "property": "Bader charges", "method": {"name": "r²SCAN, with Bader's analysis of the density", "program": "our DFT code", "known_error": "In our tests on over 100 crystals, our DFT code's and VASP's mean charges of an element differed by 0.01 e in the median, and by about 0.3 e at most, in perchlorates, where our DFT code's match a calculation with all the electrons."}, "notes": ["Sites are numbered by element in the order of the structure's list, and are given only where an element's atoms differ by 0.05 e or more.", "A Bader charge is not an oxidation state: in a salt it's usually smaller, and in an alloy it also counts how the atoms share the space.", "Our own script averages the atoms' charges, and gives any maximum of the density on a bond between two like atoms of a non-metal or metalloid to those atoms.", "The values leave out spin–orbit coupling.", "The remaining notes are on the crystal's structure and ground state.", "r²SCAN puts Cu's and Ag's filled d levels too high, so such a compound's gap is typically 0.6 to 1.1 eV too narrow, and can close."], "structure": {"cell": {"a": 7.366, "c": 35.621}, "sites": [["Cu", "3a", 0, 0, 0], ["Cu", "3a", 0, 0, 0.1188], ["Cu", "3a", 0, 0, 0.287], ["Cu", "3a", 0, 0, 0.6202], ["Hf", "3a", 0, 0, 0.81], ["Hf", "9b", 0.1614, 0.8386, 0.3892], ["Hf", "9b", 0.1675, 0.8325, 0.8927], ["S", "3a", 0, 0, 0.1845], ["S", "3a", 0, 0, 0.4305], ["S", "3a", 0, 0, 0.6841], ["S", "3a", 0, 0, 0.9334], ["S", "9b", 0.1601, 0.8399, 0.7656], ["S", "9b", 0.1677, 0.8323, 0.2634], ["S", "9b", 0.1705, 0.8295, 0.0176], ["S", "9b", 0.1742, 0.8258, 0.5175]], "relaxed_in": "r²SCAN", "starting_structure": "a guess, made by putting other elements into another crystal's structure, and relaxing or resizing it with learned potentials"}, "values": {"mean_charges_e": {"Cu": 0.6, "Hf": 2.23, "S": -1.12}, "charges_of_unlike_sites_e": {"Cu1": 0.61, "Cu2": 0.62, "Cu3": 0.53, "Cu4": 0.61, "S1": -1.16, "S2": -1.12, "S3": -1.17, "S4": -1.16, "S5": -1.18, "S6": -1.06, "S7": -1.09, "S8": -1.13}, "mean_basin_volumes_Å3": {"Cu": 13.8, "Hf": 12.2, "S": 26.1}}, "ground_state": {"method": "r²SCAN", "program": "our DFT code", "energy_above_hull_meV_per_atom": 0, "magnetic_order": "none"}, "run_times": {"this_property": ["Our DFT code, r²SCAN single point with Bader charges (27 atoms, 108 k-points): 43 s on 16 vCPUs (AMD EPYC)."]}}